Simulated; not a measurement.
{"title": "A surface atom desorbs with its end groups (the surface: bare amorphous HfO₂; the earlier steps: 4 × HCl on one Hf; what leaves with it: Cl₄; the atom: Hf)", "sort": "a surface atom desorbs with its end groups", "series": [{"series": "A surface atom desorbs with its end groups (the earlier steps: 4 × HCl on one cation; what leaves with it: Cl₄)", "what_changes": "the surface and its site", "here": "bare amorphous HfO₂; Hf"}, {"series": "A surface atom desorbs with its end groups (the surface: bare amorphous HfO₂; the earlier steps: 4 × HX on one Hf; what leaves with it: X₄; the atom: Hf)", "what_changes": "the halogen X", "here": "Cl"}], "method": "The structures were to be converged with r²SCAN+rVV10 on a slab, in the DFT code, after any search for them with a learned potential.", "no_result": "The step wasn't searched, since the product of the earlier step *HfCl + *O + HCl(g) → *HfCl–Cl + *O–H rearranged as it relaxed. ", "run_times": ["search for the lowest product with the learned potential PET-MAD and D3(BJ), 3 runs (95 to 97 atoms): 228 to 373 s each on 16 vCPUs (AMD EPYC, Intel Xeon).", "r²SCAN+rVV10 relaxation, with the learned potential PET-MAD choosing the steps, 7 runs (93 to 97 atoms): 44 to 221 s each on 16 vCPUs (AMD EPYC, Intel Xeon, Intel Xeon 6975P-C).", "r²SCAN+rVV10 single point, with a search for lower electronic states, 7 runs (93 to 97 atoms): 77 to 835 s each on 16 vCPUs (AMD EPYC, Intel Xeon).", "r²SCAN+rVV10 relaxation of a molecule in the DFT code, with the learned potential PET-MAD choosing the steps (2 atoms): 11 s on 8 vCPUs (AMD EPYC).", "r²SCAN+rVV10 single point of a molecule in the DFT code, with a search for lower electronic states (2 atoms): 15 s on 8 vCPUs (AMD EPYC)."]}